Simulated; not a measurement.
{"material": "Pnnm RuSb₂(110) on F-43m TiPtSn(110)", "family": "junctions of semiconductors and insulators", "design": {"substrate": "TiPtSn", "film": "RuSb2", "fit": 1}, "method": "One abrupt interface between two stoichiometric slabs in vacuum, at 0 K, with the film strained to the substrate. Indices are on the axes of each space group's standard setting. Each crystal was relaxed beforehand in r²SCAN+rVV10 in VASP. The learned potential PET-MAD ranked its faces and endings, and with D3 chose the arrangement, and but for magnetic metals and some other magnets set the film's thinning and inner displacements and each slab's far face, which DFT holds as they are. r²SCAN+rVV10 in our DFT code (PAW, 480 eV, dipole correction) relaxed up to 6 Å on each side of the interface, and the same atoms of each slab alone, for up to three pairs of endings. The values are those of the pair with the highest work of separation less the cost of its two cuts, which is the potential's less what the bare slabs gain in DFT. Band edges are those of the unstrained bulk crystals in HSE06, plus any spin–orbit shift from r²SCAN in VASP, lined up by the atoms' potentials in each slab's middle, and followed to the interface along any field there.", "check_against_measurements": {"summary": "The valence offsets were compared with published measurements on 103 pairs, whatever face was measured, and the conduction offsets on 40, many of them derived from measured gaps. They were 0.91 and 0.93 eV off (root mean square). Half of the valence offsets were within 0.38 eV, but 19 missed by over 1 eV, and the worst by 3.9 eV. Sorted afterwards, those with a face that is said to be made neutral by a partly filled plane, or with a warning of a field, did no better than predicting no change, and those with a gap of over 6 eV were about 1.2 eV off. The work and the dipole are unchecked. About a fifth of the library was added after this comparison: most of its magnets, ordered alloys and semimetals, every crystal of over 24 atoms, and those with Pr, Nd or a noble gas.", "properties": {"valence offset": {"bar": "missed, with a mean error in a change of 0.92 eV, against a bar of 0.35 and 1.76 for predicting no change", "least_change_taken_as_resolved": "0.95 eV"}, "conduction offset": {"bar": "missed, with a mean error in a change of 0.70 eV, against a bar of 0.35 and 1.42 for predicting no change", "least_change_taken_as_resolved": "0.95 eV"}}}, "known_limit": "Our DFT code often warns that a k-mesh, which is shifted off Γ, lacks the crystal's symmetry. For 107 bulk crystals with that warning, the HSE06 gaps were within 0.1 eV of VASP's. Its effect on the slabs is untested.", "warnings": ["Nothing tests how far the two crystals would react in time, or whether this interface could be grown. Other faces, endings or oxygen contents can give very different values."], "caution": "Some of these results are doubtful; see the notes after them.", "substrate": {"formula": "TiPtSn", "space_group": "F-43m", "lattice_lengths_A": [6.178, 6.178, 6.178], "face": "(110)", "cells_in_the_ending": 1, "outer_planes_before_relaxing": "TiPtSn, TiPtSn at 2.2 Å", "on_the_relaxed_bare_face": "each element's outermost atom lies at a depth of 0.0 Å for Sn, 0.4 Å for Ti and 0.4 Å for Pt", "hse06_gap_eV": 1.21, "r2scan_rvv10_gap_without_spin_orbit_coupling_eV": 0.99, "spin_orbit_coupling_included": true, "bare_ionisation_energy_eV": 4.86, "bare_electron_affinity_eV": 3.65}, "film": {"formula": "RuSb2", "space_group": "Pnnm", "lattice_lengths_A": [5.96, 6.696, 3.201], "face": "(110)", "cells_in_the_ending": 1, "outer_planes_before_relaxing": "Sb, Sb at 1.3 Å, Ru₂ at 2.0 Å, Sb at 2.8 Å", "on_the_relaxed_bare_face": "each element's outermost atom lies at a depth of 0.0 Å for Sb and 1.6 Å for Ru", "note": "The lattice lengths are the unstrained crystal's, and the bare levels the strained film's.", "hse06_gap_eV": 0.52, "r2scan_rvv10_gap_without_spin_orbit_coupling_eV": 0.17, "spin_orbit_coupling_included": true, "bare_ionisation_energy_eV": 4.9, "bare_electron_affinity_eV": 4.38}, "fit": "2 cells of RuSb₂(110) on 2 of TiPtSn(110), with [001] along [001], in 54.0 Å² and 126 atoms; the film is strained by −2.5% and −3.5% in the plane and +1.3% along its normal", "values": {"valence_offset_eV": -0.12, "conduction_offset_eV": -0.8, "work_of_separation_J_per_m2": 1.9, "shortest_distance_across_A": 2.54, "interface_dipole_eV": -0.08, "alignment": "between types I and II, as the two valence edges are nearly level"}, "standard_errors": {}, "definitions": {"valence_offset_eV": "The film's valence edge less the substrate's.", "conduction_offset_eV": "The film's conduction edge less the substrate's.", "work_of_separation_J_per_m2": "The energy to part the interface into two relaxed slabs, with the film still strained.", "shortest_distance_across_A": "The shortest distance between an atom of the substrate and one of the film.", "interface_dipole_eV": "How far joining raises the film's levels against the substrate's, from where a common vacuum level puts them."}, "search": ["the learned potential PET-MAD, with D3's dispersion, relaxed 32 placings, and has a work of separation of 1.92 J/m² for this one", "TiPtSn ends, before relaxing and in one cell of its face, in TiPtSn, TiPtSn at 2.2 Å", "RuSb₂ ends, before relaxing and in one cell of its face, in Sb, Sb at 1.3 Å, Ru₂ at 2.0 Å, Sb at 2.8 Å"], "other_endings": [], "bonding": "shortest distance across 2.54 Å (Sb–Pt, the film's atom first); contacts within 1.17 times their covalent radii and 0.7 Å of both atoms' shortest: Sb–Pt 5.6 per nm² at 2.54–2.90 Å, Sb–Ti 7.4 per nm² at 2.82–3.46 Å, Sb–Sn 1.9 per nm² at 2.84 Å", "structure": {"cell_A": [[0.0, 6.178, 0.0], [-8.738, 0.0, 0.0], [0.0, 0.0, 60.48]], "symbols": "Ti Pt Sn Ti Pt Sn Ti Pt Sn Ti Pt Sn Ti Pt Sn Ti Pt Sn Ti Pt Sn Ti Pt Sn Ti Pt Sn Ti Pt Sn Ti Pt Sn Ti Pt Sn Ti Pt Sn Ti Pt Sn Ti Pt Sn Ti Pt Sn Ti Pt Sn Ti Pt Sn Ti Pt Sn Ti Pt Sn Ti Pt Sn Ti Pt Sn Sb Sb Ru Ru Sb Sb Sb Sb Ru Ru Sb Sb Sb Sb Ru Ru Sb Sb Sb Sb Ru Ru Sb Sb Sb Sb Ru Ru Sb Sb Sb Sb Ru Ru Sb Sb Sb Sb Ru Ru Sb Sb Sb Sb Ru Ru Sb Sb Sb Sb Ru Ru Sb Sb Sb Sb Ru Ru Sb Sb", "substrate_atoms": 66, "positions_from_the_learned_potential_A": [[-8.73, 6.03, 7.95], [-2.18, 4.55, 7.95], [-4.36, 2.91, 7.59], [-2.18, 3.08, 9.95], [-4.37, 1.53, 9.99], [-2.18, 0.02, 10.02], [-4.37, 6.18, 12.18], [-2.19, 4.63, 12.17], [-0.0, 3.09, 12.16], [-2.18, 3.09, 14.34], [-0.0, 1.54, 14.34], [-2.18, 0.0, 14.34], [-4.37, 6.18, 16.52], [-2.18, 4.63, 16.52], [-4.37, 3.09, 16.52], [-2.18, 3.09, 18.71], [-4.37, 1.54, 18.71], [-2.18, 0.0, 18.71], [-4.37, 0.0, 20.89], [-2.18, 4.63, 20.89], [-4.37, 3.09, 20.89], [-2.18, 3.09, 23.08], [-4.37, 1.54, 23.08], [-2.18, 0.0, 23.08], [-4.35, 6.18, 25.24], [-2.17, 4.65, 25.3], [-4.35, 3.11, 25.24], [-2.12, 3.11, 27.47], [-4.33, 1.51, 27.37], [-2.16, 6.16, 27.52], [-4.49, 0.14, 29.66], [-2.17, 4.75, 29.77], [-4.32, 3.26, 29.33], [-4.37, 6.03, 7.95], [-6.55, 4.55, 7.95], [-8.73, 2.91, 7.59], [-6.55, 3.08, 9.95], [-0.0, 1.53, 9.99], [-6.55, 0.02, 10.02], [-8.74, 6.18, 12.18], [-6.56, 4.63, 12.17], [-4.37, 3.09, 12.16], [-6.55, 3.09, 14.34], [-4.37, 1.54, 14.34], [-6.55, 0.0, 14.34], [0.0, 6.18, 16.52], [-6.55, 4.63, 16.52], [0.0, 3.09, 16.52], [-6.55, 3.09, 18.71], [0.0, 1.54, 18.71], [-6.55, 0.0, 18.71], [0.0, 0.0, 20.89], [-6.55, 4.63, 20.89], [0.0, 3.09, 20.89], [-6.55, 3.09, 23.08], [0.0, 1.54, 23.08], [-6.55, 0.0, 23.08], [-0.01, 0.01, 25.27], [-6.57, 4.63, 25.22], [-0.02, 3.07, 25.26], [-6.6, 3.09, 27.33], [-0.04, 1.57, 27.54], [-6.58, 0.1, 27.31], [-8.72, 0.01, 29.82], [-6.65, 4.63, 29.29], [-0.07, 2.97, 29.93], [-5.34, 5.08, 52.89], [-0.63, 0.45, 52.0], [-2.6, 5.08, 51.18], [-6.88, 0.44, 51.25], [-4.47, 0.44, 50.28], [-7.47, 5.08, 49.17], [-1.54, 5.08, 48.78], [-4.56, 0.45, 47.49], [-6.49, 5.07, 46.67], [-2.12, 0.44, 46.67], [-8.42, 0.44, 45.85], [-2.65, 5.09, 44.59], [-5.44, 5.06, 44.24], [-8.42, 0.45, 42.98], [-1.61, 5.07, 42.16], [-5.98, 0.44, 42.16], [-3.54, 0.44, 41.34], [-6.51, 5.09, 40.08], [-0.57, 5.06, 39.73], [-3.55, 0.45, 38.47], [-5.47, 5.07, 37.65], [-1.1, 0.44, 37.65], [-7.4, 0.44, 36.83], [-1.65, 5.09, 35.51], [-4.45, 5.07, 35.2], [-7.48, 0.56, 34.07], [-0.49, 5.12, 33.08], [-5.02, 0.41, 33.11], [-2.56, 0.41, 31.95], [-6.7, 5.11, 31.79], [-5.34, 1.99, 52.89], [-0.63, 3.54, 52.0], [-2.6, 1.99, 51.18], [-6.88, 3.53, 51.25], [-4.47, 3.53, 50.28], [-7.47, 1.99, 49.17], [-1.54, 1.99, 48.78], [-4.56, 3.54, 47.49], [-6.49, 1.98, 46.67], [-2.12, 3.53, 46.67], [-8.42, 3.53, 45.85], [-2.65, 2.0, 44.59], [-5.44, 1.97, 44.24], [-8.42, 3.54, 42.98], [-1.61, 1.98, 42.16], [-5.98, 3.53, 42.16], [-3.54, 3.53, 41.34], [-6.51, 2.0, 40.08], [-0.57, 1.97, 39.73], [-3.55, 3.54, 38.47], [-5.47, 1.98, 37.65], [-1.1, 3.53, 37.65], [-7.4, 3.53, 36.83], [-1.67, 1.98, 35.5], [-4.46, 1.96, 35.19], [-7.55, 3.45, 34.07], [-0.67, 1.98, 32.96], [-5.11, 3.52, 33.19], [-2.62, 3.6, 32.31], [-5.98, 1.98, 31.22]], "relaxed_positions_A": [[-8.73, 6.03, 7.95], [-2.18, 4.55, 7.95], [-4.36, 2.91, 7.59], [-2.18, 3.08, 9.95], [-4.37, 1.53, 9.99], [-2.18, 0.02, 10.02], [-4.37, 6.18, 12.18], [-2.19, 4.63, 12.17], [0.0, 3.09, 12.16], [-2.18, 3.09, 14.34], [0.0, 1.54, 14.34], [-2.18, 0.0, 14.34], [-4.37, 6.18, 16.52], [-2.18, 4.63, 16.52], [-4.37, 3.09, 16.52], [-2.18, 3.09, 18.71], [-4.37, 1.54, 18.71], [-2.18, 0.0, 18.71], [-4.37, 0.0, 20.89], [-2.18, 4.63, 20.89], [-4.37, 3.09, 20.89], [-2.18, 3.09, 23.08], [-4.37, 1.54, 23.08], [-2.18, 0.0, 23.08], [-4.35, 6.17, 25.25], [-2.16, 4.65, 25.29], [-4.34, 3.1, 25.25], [-2.11, 3.11, 27.48], [-4.32, 1.52, 27.39], [-2.16, 6.17, 27.52], [-4.48, 0.12, 29.69], [-2.14, 4.74, 29.79], [-4.28, 3.24, 29.38], [-4.37, 6.03, 7.95], [-6.55, 4.55, 7.95], [-8.73, 2.91, 7.59], [-6.55, 3.08, 9.95], [-0.0, 1.53, 9.99], [-6.55, 0.02, 10.02], [-8.74, 6.18, 12.18], [-6.56, 4.63, 12.17], [-4.37, 3.09, 12.16], [-6.55, 3.09, 14.34], [-4.37, 1.54, 14.34], [-6.55, 0.0, 14.34], [0.0, 6.18, 16.52], [-6.55, 4.63, 16.52], [0.0, 3.09, 16.52], [-6.55, 3.09, 18.71], [0.0, 1.54, 18.71], [-6.55, 0.0, 18.71], [0.0, 0.0, 20.89], [-6.55, 4.63, 20.89], [0.0, 3.09, 20.89], [-6.55, 3.09, 23.08], [0.0, 1.54, 23.08], [-6.55, 0.0, 23.08], [-0.0, 0.01, 25.27], [-6.56, 4.62, 25.21], [-0.01, 3.08, 25.26], [-6.58, 3.06, 27.34], [-0.02, 1.57, 27.5], [-6.56, 0.07, 27.33], [-8.68, -0.03, 29.79], [-6.61, 4.59, 29.29], [-0.07, 2.95, 29.88], [-5.38, 5.07, 52.95], [-0.68, 0.44, 52.06], [-2.64, 5.07, 51.24], [-6.92, 0.43, 51.31], [-4.51, 0.44, 50.34], [-7.51, 5.07, 49.23], [-1.58, 5.07, 48.84], [-4.6, 0.44, 47.55], [-6.53, 5.06, 46.73], [-2.16, 0.43, 46.73], [-8.46, 0.43, 45.91], [-2.69, 5.08, 44.65], [-5.49, 5.05, 44.3], [-8.46, 0.44, 43.04], [-1.65, 5.06, 42.22], [-6.02, 0.43, 42.22], [-3.58, 0.43, 41.4], [-6.55, 5.08, 40.14], [-0.61, 5.05, 39.79], [-3.59, 0.44, 38.53], [-5.52, 5.06, 37.71], [-1.15, 0.43, 37.71], [-7.44, 0.43, 36.88], [-1.7, 5.07, 35.59], [-4.51, 5.05, 35.25], [-7.53, 0.53, 34.1], [-0.6, 5.11, 33.2], [-5.07, 0.4, 33.17], [-2.58, 0.4, 31.99], [-6.71, 5.12, 31.77], [-5.38, 1.98, 52.95], [-0.68, 3.53, 52.06], [-2.64, 1.98, 51.24], [-6.92, 3.52, 51.31], [-4.51, 3.52, 50.34], [-7.51, 1.98, 49.23], [-1.58, 1.98, 48.84], [-4.6, 3.53, 47.55], [-6.53, 1.98, 46.73], [-2.16, 3.52, 46.73], [-8.46, 3.52, 45.91], [-2.69, 1.99, 44.65], [-5.49, 1.96, 44.3], [-8.46, 3.53, 43.04], [-1.65, 1.98, 42.22], [-6.02, 3.52, 42.22], [-3.58, 3.52, 41.4], [-6.55, 1.99, 40.14], [-0.61, 1.96, 39.79], [-3.59, 3.53, 38.53], [-5.52, 1.98, 37.71], [-1.15, 3.52, 37.71], [-7.44, 3.52, 36.88], [-1.72, 1.97, 35.57], [-4.52, 1.95, 35.24], [-7.59, 3.46, 34.1], [-0.75, 1.99, 33.07], [-5.17, 3.48, 33.21], [-2.67, 3.61, 32.32], [-6.0, 1.94, 31.23]], "largest_force_eV_per_A": 0.035}, "notes_on_the_results": {"warnings": ["Alone, the slab of TiPtSn has states deep in its gap, as a face that isn't fully reconstructed does. Its bare levels, the dipole and the work may therefore be far from a real surface's, and so may the line-up where the crystals hardly bond.", "Alone, the slab of RuSb₂ has states deep in its gap, as a face that isn't fully reconstructed does. Its bare levels, the dipole and the work may therefore be far from a real surface's, and so may the line-up where the crystals hardly bond.", "The joined cell has next to no gap in r²SCAN, so the offsets depend on how the states there are filled.", "The joined cell has rearranged, moving an atom of Sb in RuSb₂ by 1.3 Å, and another search could end elsewhere.", "Alone, the slab of RuSb₂ has rearranged, moving an atom of Sb by 1.2 Å, much as in the joined cell. Its bare levels are that slab's, and the work is measured against it."]}, "run_times": ["structure search with the learned potential PET-MAD and D3 (126 atoms): 239 s on 16 vCPUs (AMD EPYC).", "r²SCAN+rVV10 potentials and edges of a bulk crystal in our DFT code, 2 runs (3 to 6 atoms): 5 s each on 16 vCPUs (AMD EPYC).", "HSE06 band edges of a bulk crystal in our DFT code, 2 runs (3 to 6 atoms): 8 to 38 s each on 16 vCPUs (AMD EPYC, Intel Xeon).", "r²SCAN+rVV10 relaxation of a slab in our DFT code, 3 runs (60 to 126 atoms): 92 to 510 s each on 16 vCPUs (AMD EPYC, Intel Xeon).", "r²SCAN+rVV10 single point of a slab in our DFT code, 3 runs (60 to 126 atoms): 40 to 347 s each on 16 vCPUs (AMD EPYC, Intel Xeon)."]}